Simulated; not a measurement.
{"formula": "Eu2ThH8", "space_group": "Immm", "property": "orbital make-up of the electronic states", "method": {"name": "r²SCAN, with Löwdin's projections of the states", "program": "our DFT code", "known_error": "In our tests on 61 crystals, our DFT code and VASP agreed within 0.05 eV on a centre and 1 point on a share nine times in ten, but another choice of orbitals often changes a share by 10 to 60% of itself, and typically moves a centre by 0.1 eV, or by 0.3 for an early metal's d and 0.7 for a metal's p."}, "notes": ["Our DFT code projects the states on free atoms' orbitals, made orthogonal by Löwdin's method, and our own script averages over energy, so counts and shares are approximate.", "A shell's centre is the mean energy of the middle 80% of its filled states, over all its element's atoms, and its marks are the means around their 10% and 90% points. Its count includes its share of the bonds, so a formally empty shell has one too.", "Energies are from the valence-band top, and states are counted down to −12 eV, or −17 for Eu 5d and Th 6d. A shell may have gaps between its marks, so its centre is a mean and needn't be a level. Weight in a distant band can pull a mark far out, and the centre too.", "The shares of the highest filled and the lowest empty state are means over any states that are degenerate with them. Those within 0.3 eV can differ, since a flatter band nearby can outweigh that state.", "In reality the 5f states of Th are much changed by spin–orbit coupling and by correlation, which are left out, so their figures are only a rough guide.", "The rest of the states lies in shells that aren't named, such as most elements' outer s, or in no orbital, as between the atoms. Most metals' empty p shells aren't projected on, so their neighbours' counts and shares take in part of that weight.", "The d shells of Eu and Th are wide enough to take in part of the neighbours' states, so their weight in the filled states can be too high.", "The f shell of Th is empty in the free atom, so its count is mixed in from other states, and its weight in the filled states depends much on the projection.", "r²SCAN puts the empty f levels of Th too low, so their share of the lowest empty states can be too high.", "The remaining notes are on the crystal's structure and ground state.", "r²SCAN can make the volume of a compound of divalent Eu 5% too small.", "r²SCAN puts europium's filled 4f states too high, so the real gap may be much wider than r²SCAN's.", "The ground state's two gaps alone don't show whether spin–orbit coupling has inverted the bands.", "r²SCAN can choose the wrong magnetic order, or give one to a crystal that really has none."], "values": {"filled_shells": {"Eu 5d": {"electrons_per_atom": 1.4, "centre_eV": -4.36, "lower_mark_eV": -5.7, "upper_mark_eV": -2.3}, "Eu 4f": {"electrons_per_atom": 6.8, "centre_eV": -0.23, "lower_mark_eV": -0.4, "upper_mark_eV": -0.1}, "Th 6d": {"electrons_per_atom": 2.4, "centre_eV": -4.56, "lower_mark_eV": -5.7, "upper_mark_eV": -2.2}, "Th 5f": {"electrons_per_atom": 0.6, "centre_eV": -3.36, "lower_mark_eV": -4.3, "upper_mark_eV": -1.4}, "H 1s": {"electrons_per_atom": 1.1, "centre_eV": -4.42, "lower_mark_eV": -6.1, "upper_mark_eV": -3.1}}, "shares_within_0.3_eV_of_the_valence_band_top_percent": {"Eu 4f": 97, "Eu 5d": 1, "Th 6d": 1}, "shares_within_0.3_eV_of_the_conduction_band_bottom_percent": {"Eu 4f": 36, "Th 6d": 31, "Eu 5d": 22, "Th 5f": 5, "H 1s": 4, "the rest": 2}, "shares_of_the_highest_filled_state_percent": {"Eu 4f": 87, "Th 5f": 5, "H 1s": 5, "Th 6d": 2, "Eu 5d": 1}, "shares_of_the_lowest_empty_state_percent": {"Eu 4f": 60, "Th 6d": 24, "Eu 5d": 12, "H 1s": 2, "the rest": 2}}, "structure": {"cell": {"a": 3.768, "b": 5.744, "c": 11.507}, "sites": [["Eu", "4i", 0, 0, 0.3223], ["Th", "2a", 0, 0, 0], ["H", "4h", 0, 0.2345, 0.5], ["H", "4j", 0.5, 0, 0.1443], ["H", "8l", 0, 0.2599, 0.1522]], "relaxed_in": "r²SCAN", "starting_structure": "a guess, made by putting other elements into another crystal's structure, and relaxing or resizing it with learned potentials"}, "ground_state": {"method": "r²SCAN", "program": "our DFT code", "energy_above_hull_meV_per_atom": 0, "magnetic_order": "antiferromagnetic"}, "notes_on_the_results": {"notes": ["These states are calculated without spin–orbit coupling, which would split Eu 4f, Th 5f and Th 6d, and could mix or swap the make-up of the band edges."]}, "run_times": {"this_property": ["Our DFT code, r²SCAN single point with density of states (22 atoms, 120 k-points, 750-point k-mesh for the density of states, spin-polarised): 89 s on 16 vCPUs (Intel Xeon)."]}}